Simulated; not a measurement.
{"formula": "La2RuSn2", "space_group": "C2/m", "property": "magnetic ground state among collinear orders", "method": {"name": "r²SCAN", "program": "dft", "known_error": "On metals with no moment on V to Ni or in an f shell in our tests, it told rightly whether a magnet has a net moment or is an antiferromagnet in 4 of 7, gave moments to 7 of 18 that have no magnetic order, and made weak magnets' moments several times too large. Its competing phases and elements may have used any of our builds. Put on one zero, their energies agreed within 0.13 meV per atom in nine of ten, but about one magnetic run in fifty ended in another state."}, "notes": ["The moments are spins alone, and a site's is that within a sphere whose radius is about 0.4 of its atom's shortest bond.", "A label such as La2 counts that element's sites, in the structure's order.", "The values with spin–orbit coupling rest on a further run, with no atom moved and the spins started along c. All the others leave it out.", "The polarisation is averaged over about 0.1 eV."], "caution": "Some of these results are doubtful; see the notes after them.", "values": {"magnetic_order": "ferromagnetic", "kind_of_order_is_decided_in_this_method": false, "net_moment_μB_per_formula_unit": 0.42, "magnetisation_T": 0.035, "site_moments_μB": {"La2": 0.14}, "spin_polarisation_at_fermi_level_percent": 20, "with_spin_orbit": {"net_spin_moment_μB_per_formula_unit": 0.42}, "without_it_on_the_same_k_points": {"net_spin_moment_μB_per_formula_unit": 0.42}, "list_of_orders": [{"order": "parallel spins", "energy_meV_per_magnetic_atom": 0}, {"order": "no moments", "energy_meV_per_magnetic_atom": 14.0}]}, "structure": {"cell": {"a": 11.783, "b": 4.696, "c": 11.538, "beta": 120.52}, "sites": [["La", "4i", -0.0087, 0, 0.1661], ["La", "4i", 0.1856, 0, 0.603], ["Ru", "4i", 0.2764, 0, 0.1167], ["Sn", "4i", 0.3419, 0, 0.9265], ["Sn", "4i", 0.4976, 0, 0.6327]], "relaxed_in": "r²SCAN", "starting_structure": "a guess, made by putting other elements into a structure that a learned potential had relaxed, and scaling its cell"}, "ground_state": {"method": "r²SCAN", "program": "dft", "energy_above_hull_meV_per_atom": 76}, "notes_on_the_results": {"notes": ["By their coarse meshes of k-points, the list's energies can be several meV off.", "The magnetic order is undecided, since the lowest states are too close to rank with confidence. One of them has no moments, and the values are for another. DFT often gives a metal weak moments that the real one lacks, so this one's may not be real.", "This is the lowest state found from seven collinear starts. The list's distances and energies, per magnetic atom, are from rougher runs with fewer k-points, on the structure relaxed from parallel spins. With the two compared states relaxed and with the full k-points, the best other state lies 0.6 meV per magnetic atom higher. The atoms that count as magnetic here are half of the La."]}}